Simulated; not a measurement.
{"formula": "FrTl3Cl4", "space_group": "Cmmm", "property": "orbital make-up of the electronic states", "method": {"name": "r²SCAN+rVV10, with Löwdin's projections of the states", "program": "our DFT code", "known_error": "In our tests on 61 crystals, our DFT code and VASP agreed within 0.05 eV on a centre and 1 point on a share nine times in ten, but another choice of orbitals often changes a share by 10 to 60% of itself, and typically moves a centre by 0.1 eV, or by 0.3 for an early metal's d and 0.7 for a metal's p."}, "notes": ["Our DFT code projects the states on free atoms' orbitals, made orthogonal by Löwdin's method, and our own script averages over energy, so counts and shares are approximate.", "A shell's centre is the mean energy of the middle 80% of its filled states, over all its element's atoms, and its marks are the means around their 10% and 90% points. Its count includes its share of the bonds, so a formally empty shell has one too.", "Energies are from the valence-band top, and states are counted down to −17 eV. A shell may have gaps between its marks, so its centre is a mean and needn't be a level. Weight in a distant band can pull a mark far out, and the centre too.", "The shares of the highest filled and the lowest empty state are means over any states that are degenerate with them. Those within 0.3 eV can differ, since a flatter band nearby can outweigh that state.", "The rest of the states lies in shells that aren't named, such as most elements' outer s, or in no orbital, as between the atoms. Most metals' empty p shells aren't projected on, so their neighbours' counts and shares take in part of that weight.", "These states are calculated without spin–orbit coupling, which would split Tl 6p.", "The remaining notes are on the crystal's structure and ground state.", "Nearly all the compounds of Fr from which the hull is built are copies of like elements' compounds, so a missing competing phase is likelier than usual.", "Without spin–orbit coupling, the gap in r²SCAN+rVV10 of a halide of Tl or Pb is typically about 10% too narrow.", "With spin–orbit coupling a gap in r²SCAN+rVV10 is usually too narrow, so it needn't be nearer the real one than the gap without."], "values": {"filled_shells": {"Tl 6s": {"electrons_per_atom": 1.9, "centre_eV": -3.42, "lower_mark_eV": -4.6, "upper_mark_eV": -0.4}, "Tl 6p": {"electrons_per_atom": 0.7, "centre_eV": null, "lower_mark_eV": null, "upper_mark_eV": -1.5}, "Cl 3p": {"electrons_per_atom": 5.5, "centre_eV": -1.78, "lower_mark_eV": -3.3, "upper_mark_eV": -0.7}}, "shares_within_0.3_eV_of_the_valence_band_top_percent": {"Cl 3p": 63, "Tl 6s": 34, "the rest": 3}, "shares_within_0.3_eV_of_the_conduction_band_bottom_percent": {"Tl 6p": 82, "Cl 3p": 3, "Tl 6s": 1, "the rest": 14}, "shares_of_the_highest_filled_state_percent": {"Cl 3p": 64, "Tl 6s": 32, "the rest": 4}, "shares_of_the_lowest_empty_state_percent": {"Tl 6p": 85, "Cl 3p": 1, "the rest": 14}}, "structure": {"cell": {"a": 9.257, "b": 13.084, "c": 4.625}, "sites": [["Fr", "2a", 0, 0, 0], ["Tl", "2b", 0.5, 0, 0], ["Tl", "4f", 0.25, 0.25, 0.5], ["Cl", "4h", 0.2694, 0, 0.5], ["Cl", "4i", 0, 0.259, 0]], "relaxed_in": "r²SCAN+rVV10", "starting_structure": "a guess, made by putting other elements into another crystal's structure, with its cell estimated from like compounds, by learned potentials and a fit to DFT's volumes"}, "ground_state": {"method": "r²SCAN+rVV10", "program": "our DFT code", "energy_above_hull_meV_per_atom": 60, "magnetic_order": "none"}, "notes_on_the_results": {"notes": ["Part of Tl 6p lies far down, among the s bands, which pull its lower mark down to −14.1 eV, and can pull its centre too, which comes out at −4.23 eV, so neither is given as a value."]}, "run_times": {"this_property": ["Our DFT code, r²SCAN+rVV10 single point with density of states (8 atoms, 96 k-points, 768-point k-mesh for the density of states): 34 s on 16 vCPUs (Intel Xeon)."]}}